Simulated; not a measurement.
{"formula": "PdAl3", "space_group": "Pnma", "property": "Bader charges", "method": {"name": "r²SCAN, with Bader's analysis of the density", "program": "our DFT code", "known_error": "In our tests on over 100 crystals, our DFT code's and VASP's mean charges of an element differed by 0.01 e in the median, and by about 0.3 e at most, in perchlorates, where our DFT code's match a calculation with all the electrons."}, "notes": ["Sites are numbered by element in the order of the structure's list, and are given only where an element's atoms differ by 0.05 e or more.", "A Bader charge is not an oxidation state: in a salt it's usually smaller, and in an alloy it also counts how the atoms share the space.", "Our own script averages the atoms' charges, and gives any maximum of the density on a bond between two like atoms of a non-metal or metalloid to those atoms.", "Electrons between the atoms, as in an electride, count as an atom's unless the density has a maximum there."], "structure": {"cell": {"a": 6.651, "b": 7.796, "c": 5.005}, "sites": [["Pd", "4c", 0.1318, 0.25, 0.0516], ["Al", "4c", 0.0192, 0.25, 0.5651], ["Al", "8d", 0.1683, 0.5437, 0.8402]], "relaxed_in": "r²SCAN", "starting_structure": "a guess, made by putting other elements into another crystal's structure, and relaxing or resizing it with learned potentials"}, "values": {"mean_charges_e": {"Pd": -3.88, "Al": 1.29}, "charges_of_unlike_sites_e": {"Al1": 1.18, "Al2": 1.35}, "mean_basin_volumes_Å3": {"Pd": 33.1, "Al": 10.6}}, "ground_state": {"method": "r²SCAN", "program": "our DFT code", "energy_above_hull_meV_per_atom": 25, "magnetic_order": "none"}, "run_times": {"this_property": ["Our DFT code, r²SCAN single point with Bader charges (16 atoms, 350 k-points): 29 s on 16 vCPUs (Intel Xeon)."]}}